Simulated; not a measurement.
{"reaction": "Nb(N(CH3)2)5 + H → Nb(CH3NCH2)(N(CH3)2)4 + H2", "what": "Abstraction in the gas: H takes H from C.", "about": "One reaction of two uncharged molecules in the gas. The first is a precursor for atomic layer or chemical vapour deposition, a fragment of one or the product of its earlier exchanges, and the other a co-reactant, etchant, by-product or radical that it may meet. Such reactions run where doses overlap, and are only analogues of those on a surface. The reaction was listed by rule, so the same pair may react faster in another way, and its molecules may never have been made. Each is taken as a monomer, though some, such as BH3 and many of Al's, dimerise. Formulas show which atoms are joined, and no multiple bonds.", "method": {"program": "PySCF 2.15.1, in Gaussian basis sets with density fitting. Elements beyond Kr have scalar-relativistic core potentials, and lighter ones no relativity.", "search": "The learned potential OrbMol-v2 searched each molecule's shapes, conformers and spins. It sought the path from random guesses with the bonds half made, and by drawing the free molecules together, and followed each saddle down on both sides. Isomers of one complex are taken to interconvert freely.", "structures": "The lowest few forms of each molecule and the lowest path's saddles were relaxed in ωB97X-D3(BJ), in def2-TZVP with def2-SVP on C and H. So were that path's intermediates, and the reactants' complex and the deepest one where the potential binds them by over 34 kJ/mol, in one whole spin. That functional also gave the harmonic vibrations (by finite differences), the dipoles, the Mayer bond orders and the Hirshfeld charges, whose free atoms are spherical, spin-restricted Hartree–Fock ones.", "energies": "Single points on those structures in def2-TZVPD, with no counterpoise correction. ωB97M-V is the main method, and each molecule has the spin that is lowest in it. Open shells are unrestricted, and so is a singlet saddle, pair's complex or molecule with a partly filled d shell, where ωB97X-D3(BJ) finds that lower. Those states were tested for stability only in that functional, from which the others start. The d⁰ molecules of Cr, Ru and Os were tested too, unless a doubt says otherwise, but are taken as open shells only where all four functionals prefer that by 8 kJ/mol or more, since exact exchange favours it. Other singlet molecules are restricted and untested. r²SCAN has no exact exchange, and usually puts barriers too low. Spin–orbit coupling is left out, but for the levels of free O, OH and halogen atoms, which are from separate first-order PBE0 runs in our DFT code.", "thermal_terms": "Ideal gases at 1 bar, of rigid rotors with unscaled harmonic vibrations, each in one conformer. The entropy of modes under about 100 cm⁻¹ is damped by Grimme's formula. All the methods share these terms.", "rates": "Transition-state theory from the free reactants over each saddle, with Eckart's tunnelling. That is in series with their meeting, as hard spheres 5 Å across, and with the products' parting, by detailed balance with such a meeting (or for a single product, with its falling apart at kT/h). They're forward rates, in the limit of high pressure, with any complex in a steady state. An error of 10 kJ/mol changes one eightfold at 300 °C. The shared entropies' error can be tenfold too, and isn't in the spread."}, "known_errors": ["Against measurements on small molecules, ωB97M-V missed three of our five marks. Its reaction enthalpies are off by 7 kJ/mol on average (8%) in 27 cases with no transition metal, which passed, and by 20 (24%) in 14 with one, which missed. Its 16 rates of abstraction are off threefold on average, which passed. Its 12 other rates are off twentyfold, and their changes between like cases by 106%, which missed. The worst are its only two of transition metals: Ti(NMe2)4 with NH3 is ten million times too slow, for no known reason, and Fe(CO)4 with H2, which changes spin, 20,000 times too fast. Its 20 activation energies are off by 7 kJ/mol (42%), which missed. In that order CCSD(T), which lacks that Ti case, is off by 6%, 16%, elevenfold, eightfold and 21%. Four more cases have no calculated rate. Nearly all the rates are of silanes and germanes, and none is of Mo, W, Ru, Rh or Ir, nor of an exchange between centres, a silylation, an addition to an oxo or a transfer of O.", "In 47 random cases with a rate, most of them small, a separate search from other random starts gave one over ten times higher in 1 (2%), by 300,000 times, and over ten times lower in 2.", "DFT refines only the potential's lowest saddle for a stage, unless that fails. "], "molecules": {"Nb(N(CH3)2)5": {"spin": "singlet", "reacting_bonds": ["C–H 1.10 Å, order 0.96"], "charges_e": ["Nb +0.85", "C -0.08"], "dipole_D": 0.55, "symmetry_number": 2}, "H": {"spin": "doublet", "dipole_D": 0.0, "symmetry_number": 1}, "Nb(CH3NCH2)(N(CH3)2)4": {"spin": "doublet", "charges_e": ["Nb +0.71"], "dipole_D": 3.28, "symmetry_number": 1}, "H2": {"spin": "singlet", "reacting_bonds": ["H–H 0.76 Å, order 1.00"], "dipole_D": 0.0, "symmetry_number": 2}}, "reaction_enthalpy_at_298_K_kJ_mol": {"ωB97M-V": -121.7, "PW6B95-D3(BJ)": -110.6, "PBE0-D3(BJ)": -96.7, "r²SCAN-D4": -92.2, "range": "29.5 kJ/mol, 28% of their mean size", "signs": "agree"}, "of_which_zero_point_kJ_mol": -9.7, "reaction_entropy_at_298_K_J_mol_K": 48.7, "ωB97M-V_reaction_free_energy_at_1_bar_kJ_mol": {"100 °C": -139.1, "200 °C": -142.9, "300 °C": -146.6, "400 °C": -150.1}, "paths": [{"whole_spin": "doublet", "tries": 224, "path": "The lowest found. A lower one may exist.", "stages": [{"saddle_between": "the reactants' complex and the products' complex, by descents on the potential, whose saddle is like this one", "imaginary_mode_cm-1": "984i", "enthalpy_over_the_free_reactants_at_298_K_kJ_mol": {"ωB97M-V": 9.7, "PW6B95-D3(BJ)": -1.2, "PBE0-D3(BJ)": -5.5, "r²SCAN-D4": -22.7, "range": "32.4 kJ/mol, 331% of their mean size", "signs": "differ"}, "of_which_zero_point_kJ_mol": -5.7, "entropy_at_298_K_J_mol_K": -87.8, "parting": ["C–H 1.24 Å, order 0.66"], "forming": ["H–H 1.11 Å, order 0.28"], "charge_on_the_first_reactants_atoms_e": 0.07, "spin_on_them": 0.46, "structure_Å": "Nb 0.00 0.00 0.00; C -1.03 -2.90 -0.83; H -1.82 -2.68 -0.10; H -0.46 -3.78 -0.47; H -1.51 -3.20 -1.79; N -0.17 -1.75 -1.01; C 0.93 -2.07 -1.91; H 1.58 -1.20 -2.07; H 1.56 -2.89 -1.52; H 0.54 -2.39 -2.90; C 2.92 0.28 0.71; H 3.27 0.43 1.75; H 3.78 -0.09 0.12; H 2.64 1.27 0.31; N 1.80 -0.63 0.62; C 2.11 -1.93 1.17; H 3.00 -2.37 0.69; H 2.32 -1.89 2.26; H 1.26 -2.62 1.02; C -2.93 -0.32 -0.60; H -2.49 -0.36 -1.60; H -3.57 0.74 -0.60; H -3.72 -1.09 -0.49; N -1.97 -0.30 0.44; C -2.55 -0.50 1.75; H -3.02 -1.49 1.84; H -1.77 -0.42 2.53; H -3.33 0.26 1.96; C -0.24 1.03 -2.84; H -1.05 1.73 -3.15; H -0.62 0.01 -2.95; H 0.60 1.16 -3.55; N 0.18 1.29 -1.48; C 0.72 2.64 -1.33; H 1.02 2.82 -0.29; H 1.61 2.78 -1.98; H -0.03 3.40 -1.61; C 0.67 1.13 2.89; H -0.08 0.98 3.69; H 1.24 2.04 3.15; H 1.35 0.27 2.90; N 0.03 1.25 1.59; C -0.96 2.32 1.61; H -1.72 2.17 2.40; H -0.47 3.30 1.81; H -1.48 2.39 0.65; H -4.09 1.72 -0.57"}], "lowest_complexes_found": [{"what": "the reactants' complex", "enthalpy_over_the_free_reactants_at_298_K_kJ_mol": {"ωB97M-V": -55.6, "PW6B95-D3(BJ)": -55.3, "PBE0-D3(BJ)": -54.0, "r²SCAN-D4": -67.9, "range": "13.9 kJ/mol, 24% of their mean size", "signs": "agree"}, "entropy_at_298_K_J_mol_K": -88.8, "parting": ["C–H 1.10 Å, order 0.95"], "forming": ["H–H 2.16 Å, order 0.00"], "other_bonds_between_the_two": ["Nb–H 1.79 Å, order 0.85"], "charge_on_the_first_reactants_atoms_e": 0.12, "spin_on_them": 0.93}]}], "rates": {"°C": [100, 200, 300, 400], "log10_rate_constant_cm3_per_molecule_and_s": {"ωB97M-V": [-12.1, -11.8, -11.5, -11.3], "PW6B95-D3(BJ)": [-10.8, -10.7, -10.6, -10.5], "PBE0-D3(BJ)": [-10.3, -10.3, -10.3, -10.2], "r²SCAN-D4": [-8.7, -8.8, -8.9, -9.0], "range": [3.4, 3.0, 2.6, 2.3]}, "ωB97M-V_log10_chance_per_collision": [-3.5, -3.2, -3.0, -2.8], "ωB97M-V_limited_at_300_°C_by": "a saddle", "ωB97M-V_tunnelling_factor_at_the_highest_saddle": [1.7, 1.4, 1.3, 1.2]}, "run_times": ["search over shapes, conformers and spins, with the learned potential OrbMol-v2, 2 runs (45 to 46 atoms): 304 to 387 s each on 16 vCPUs (AMD EPYC).", "ωB97X-D3(BJ) relaxations and vibrations, and single points in four functionals, in PySCF, 2 runs (45 to 46 atoms): 6,628 to 13,925 s each on 32 vCPUs (AMD EPYC).", "ωB97X-D3(BJ) relaxations and vibrations, and single points in four functionals, in PySCF, 2 runs (1 to 2 atoms): 3 to 8 s each on 4 vCPUs (AMD EPYC).", "search over shapes, conformers and spins, with the learned potential OrbMol-v2 (2 atoms): 12 s on 4 vCPUs (Intel Xeon).", "search for a reaction's path, with the learned potential OrbMol-v2 (47 atoms): 2,305 s on 16 vCPUs (Intel Xeon).", "ωB97X-D3(BJ) saddle search and vibrations, and single points in four functionals, in PySCF (47 atoms): 16,655 s on 32 vCPUs (Intel Xeon).", "ωB97X-D3(BJ) relaxation of a complex, its vibrations, and single points in four functionals, in PySCF (47 atoms): 16,014 s on 32 vCPUs (AMD EPYC).", "search for a reaction's path, with the learned potential OrbMol-v2 (47 atoms): 3,581 s on 32 vCPUs (AMD EPYC)."]}